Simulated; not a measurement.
{"formula": "Ra3CaF8", "space_group": "I4/mmm", "property": "Bader charges", "method": {"name": "r²SCAN, with Bader's analysis of the density", "program": "our DFT code", "known_error": "In our tests on over 100 crystals, our DFT code's and VASP's mean charges of an element differed by 0.01 e in the median, and by about 0.3 e at most, in perchlorates, where our DFT code's match a calculation with all the electrons."}, "notes": ["A Bader charge is not an oxidation state: in a salt it's usually smaller, and in an alloy it also counts how the atoms share the space.", "Our own script averages the atoms' charges, and gives any maximum of the density on a bond between two like atoms of a non-metal or metalloid to those atoms.", "The values leave out spin–orbit coupling.", "The remaining notes are on the crystal's structure and ground state.", "Nearly all the compounds of Ra from which the hull is built are copies of like elements' compounds, so a missing competing phase is likelier than usual.", "The gap of a halide in r²SCAN is typically 25 to 35% too narrow, by our tests.", "With spin–orbit coupling a gap in r²SCAN is usually too narrow, so it needn't be nearer the real one than the gap without."], "structure": {"cell": {"a": 6.169, "c": 12.247}, "sites": [["Ra", "2a", 0, 0, 0], ["Ra", "4d", 0, 0.5, 0.25], ["Ca", "2b", 0, 0, 0.5], ["F", "16m", 0.2302, 0.2302, 0.3838]], "relaxed_in": "r²SCAN", "starting_structure": "a guess, made by putting other elements into another crystal's structure, with its cell estimated from like compounds, by learned potentials and a fit to DFT's volumes"}, "values": {"mean_charges_e": {"Ra": 1.74, "Ca": 1.73, "F": -0.87}, "mean_basin_volumes_Å3": {"Ra": 27.8, "Ca": 12.5, "F": 16.3}}, "ground_state": {"method": "r²SCAN", "program": "our DFT code", "energy_above_hull_meV_per_atom": 54, "magnetic_order": "none"}, "notes_on_the_results": {"notes": ["The basins leave out 3% of the cell, where the density is under 0.001 electrons per bohr³."]}, "run_times": {"this_property": ["Our DFT code, r²SCAN single point with Bader charges (12 atoms, 200 k-points): 27 s on 4 vCPUs (Intel Xeon)."]}}